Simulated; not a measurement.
{"series": "Ordered monolayers: R = biphenyl-4-yl; bare W(110); 4.04 molecules per nm²", "what_changes": "the head", "about": "These values are gathered from the members' own records, and the series may have further members that aren't given here. A pair of members is compared in the methods that have both. The methods disagree on it if two put it in opposite orders, each by more than any stated margin, and it's otherwise too close to tell if one is within that margin. Signs are counted likewise. A percentage is null where the mean size is within the margin. Agreement between methods doesn't show that they're right.", "quantities": [{"quantity": "the energy of the equation, per molecule, in eV", "methods_and_checks": ["Plane-wave PAW DFT in VASP 6.6.1, at 0 K with no vibrations. rev-vdW-DF2 relaxed the structures, and r²SCAN+rVV10, optB88-vdW and BEEF-vdW are single points on those. These calculations missed our marks against measured monolayers, as their changes of work function are off by 69 to 87%, mostly too negative, and their energies are unchecked. A second, harder search of 55 random layers found a packing over 0.1 eV lower for 3 of them, by up to 0.3 eV (16%). It moved their changes of work function, which depend strongly on the packing, by about 0.14 eV (12%) on average, and by up to 1.6 eV."], "members": [{"member": "R–COOH → RCOO* + ½ H₂", "rev-vdW-DF2": -2.79, "r²SCAN+rVV10": -2.94, "optB88-vdW": -3.11, "BEEF-vdW": -2.36}, {"member": "R–PO(OH)₂ → RPO₃H* + ½ H₂", "rev-vdW-DF2": -3.36, "r²SCAN+rVV10": -3.6, "optB88-vdW": -3.67, "BEEF-vdW": -2.76}, {"member": "R–SH → RS* + ½ H₂", "rev-vdW-DF2": -3.07, "r²SCAN+rVV10": -3.29, "optB88-vdW": -3.23, "BEEF-vdW": -2.52}], "agreement": {"margin": 0.1, "all methods": {"on_each_member's_sign": {"agree": 3, "disagree": 0}, "on_each_pair's_order": {"agree": 3, "disagree": 0}}, "r²SCAN+rVV10 against rev-vdW-DF2": {"on_each_member's_sign": {"agree": 3, "disagree": 0}, "on_each_pair's_order": {"agree": 3, "disagree": 0}, "mean_difference": -0.203, "mean_absolute_difference_as_percent_of_the_mean_size": 6.6, "mean_absolute_difference_in_changes_between_members_as_percent_of_their_mean_size": 15.8}, "optB88-vdW against rev-vdW-DF2": {"on_each_member's_sign": {"agree": 3, "disagree": 0}, "on_each_pair's_order": {"agree": 3, "disagree": 0}, "mean_difference": -0.263, "mean_absolute_difference_as_percent_of_the_mean_size": 8.6, "mean_absolute_difference_in_changes_between_members_as_percent_of_their_mean_size": 28.1}, "BEEF-vdW against rev-vdW-DF2": {"on_each_member's_sign": {"agree": 3, "disagree": 0}, "on_each_pair's_order": {"agree": 3, "disagree": 0}, "mean_difference": 0.527, "mean_absolute_difference_as_percent_of_the_mean_size": 17.1, "mean_absolute_difference_in_changes_between_members_as_percent_of_their_mean_size": 29.8}}}, {"quantity": "the change of work function, in eV", "methods_and_checks": ["Plane-wave PAW DFT in VASP 6.6.1, at 0 K with no vibrations. rev-vdW-DF2 relaxed the structures, and r²SCAN+rVV10, optB88-vdW and BEEF-vdW are single points on those. These calculations missed our marks against measured monolayers, as their changes of work function are off by 69 to 87%, mostly too negative, and their energies are unchecked. A second, harder search of 55 random layers found a packing over 0.1 eV lower for 3 of them, by up to 0.3 eV (16%). It moved their changes of work function, which depend strongly on the packing, by about 0.14 eV (12%) on average, and by up to 1.6 eV."], "members": [{"member": "R–COOH → RCOO* + ½ H₂", "rev-vdW-DF2": -1.89, "r²SCAN+rVV10": -2.04, "optB88-vdW": -1.85, "BEEF-vdW": -1.79}, {"member": "R–PO(OH)₂ → RPO₃H* + ½ H₂", "rev-vdW-DF2": -2.8, "r²SCAN+rVV10": -3.03, "optB88-vdW": -2.74, "BEEF-vdW": -2.69}, {"member": "R–SH → RS* + ½ H₂", "rev-vdW-DF2": -1.66, "r²SCAN+rVV10": -1.79, "optB88-vdW": -1.62, "BEEF-vdW": -1.55}], "agreement": {"margin": 0.3, "all methods": {"on_each_member's_sign": {"agree": 3, "disagree": 0}, "on_each_pair's_order": {"agree": 2, "disagree": 0, "too_close_to_tell": 1}}, "r²SCAN+rVV10 against rev-vdW-DF2": {"on_each_member's_sign": {"agree": 3, "disagree": 0}, "on_each_pair's_order": {"agree": 2, "disagree": 0, "too_close_to_tell": 1}, "mean_difference": -0.17, "mean_absolute_difference_as_percent_of_the_mean_size": 8.0, "mean_absolute_difference_in_changes_between_members_as_percent_of_their_mean_size": 8.8}, "optB88-vdW against rev-vdW-DF2": {"on_each_member's_sign": {"agree": 3, "disagree": 0}, "on_each_pair's_order": {"agree": 2, "disagree": 0, "too_close_to_tell": 1}, "mean_difference": 0.0467, "mean_absolute_difference_as_percent_of_the_mean_size": 2.2, "mean_absolute_difference_in_changes_between_members_as_percent_of_their_mean_size": 1.8}, "BEEF-vdW against rev-vdW-DF2": {"on_each_member's_sign": {"agree": 3, "disagree": 0}, "on_each_pair's_order": {"agree": 2, "disagree": 0, "too_close_to_tell": 1}, "mean_difference": 0.107, "mean_absolute_difference_as_percent_of_the_mean_size": 5.0, "mean_absolute_difference_in_changes_between_members_as_percent_of_their_mean_size": 0.9}}}]}